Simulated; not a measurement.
{"formula": "Sc3VO7", "space_group": "C222_1", "property": "band gap", "method": {"name": "HSE06, without phonons or spin–orbit coupling, but for the values that name the coupling", "program": "dft", "known_error": "In our tests on 25 oxides of early transition metals to which it gave 2 to 4 eV, HSE06 missed the measured gap, mostly an edge of absorption, by 0.4 eV on average, and was usually too wide."}, "notes": ["Coordinates of k are in the reciprocal axes of the conventional cell."], "values": {"band_gap_eV": 2.9, "gap_type": "indirect", "valence_top_at": "zone-boundary point k = (0, 1, 0)", "conduction_bottom_at": "Γ", "least_direct_gap_eV": 3.02, "least_direct_gap_at": "Γ", "band_gap_with_spin_orbit_eV": 2.9}, "structure": {"cell": {"a": 7.125, "b": 9.779, "c": 6.895}, "sites": [["Sc", "4a", 0.0582, 0, 0], ["Sc", "8c", 0.2294, 0.2712, 0.7621], ["V", "4a", 0.5133, 0, 0], ["O", "4b", 0, 0.1265, 0.25], ["O", "4b", 0, 0.5685, 0.25], ["O", "4b", 0, 0.8539, 0.25], ["O", "8c", 0.1711, 0.3713, 0.0558], ["O", "8c", 0.2049, 0.3735, 0.4761]], "relaxed_in": "r²SCAN", "starting_structure": "a guess, made by putting other elements into a known structure and scaling its cell"}, "ground_state": {"method": "r²SCAN", "program": "dft", "energy_above_hull_meV_per_atom": 70, "band_gap_eV": 1.81, "magnetic_order": "none"}, "notes_on_the_results": {"notes": ["Spin–orbit coupling doesn't change the gap in r²SCAN on this structure, and so is taken not to change HSE06's."]}, "run_times": {"this_property": ["HSE06 single point (22 atoms, 48 k-points): 22 s on 16 vCPUs (AMD EPYC).", "r²SCAN+SOC single point with band energies (22 atoms, 48 k-points, with a search for the band edges over many further k-points): 56 s on 16 vCPUs (AMD EPYC).", "Together these used 21 vCPU-minutes.", "Of these, the runs added for a study of the band edges with spin–orbit coupling (methods run: r²SCAN+SOC) used 15 vCPU-minutes.", "A calculation may also rest on runs that weren't added for it."]}}